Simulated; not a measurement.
{"formula": "Mn2Pd5As", "space_group": "Pbam", "property": "altermagnetism and spin splitting", "method": {"name": "r²SCAN", "program": "dft", "known_error": "Its classing of a given order agreed with a second analysis for all 137 antiferromagnets in our tests, so it is as sure as the calculated order and structure."}, "notes": ["The remaining notes are on the crystal's structure and ground state.", "r²SCAN can give a metal moments that are too large, or that the real one lacks, and can choose the wrong order."], "values": {"is_altermagnet": false, "largest_spin_moment_within_a_sphere_μB": 4.25, "best_other_order_less_best_altermagnet_meV_per_magnetic_atom": -12}, "structure": {"cell": {"a": 5.464, "b": 10.658, "c": 4.132}, "sites": [["Mn", "4g", 0.1713, 0.1435, 0], ["Pd", "2b", 0, 0, 0.5], ["Pd", "4g", 0.188, 0.3948, 0], ["Pd", "4h", 0.0735, 0.7392, 0.5], ["As", "2d", 0, 0.5, 0.5]], "relaxed_in": "r²SCAN", "starting_structure": "a guess, made by putting other elements into another crystal's structure, and relaxing or resizing it with learned potentials"}, "ground_state": {"method": "r²SCAN", "program": "dft", "energy_above_hull_meV_per_atom": 20, "magnetic_order": "antiferromagnetic"}, "notes_on_the_results": {"notes": ["In the calculated order, spins are parallel out to 3.55 Å, and opposed in all of the Mn–Mn pairs at 3.59 Å and in none at 4.13 Å. The real crystal's pattern can be another.", "It isn't an altermagnet, since an inversion takes one spin's atoms to the other's, which makes the two spins' bands the same at every k-point. Of the orders that were searched, the best altermagnet lies 12 meV per Mn higher. That compares the best order of each sort on the structure and k-points of the search's rougher runs, and so leaves out what each gains by relaxing."]}}